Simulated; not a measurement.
{"material": "Fm-3m TiN(100) on P2/c ZnWO₄(010)", "family": "metals on semiconductors and insulators", "design": {"substrate": "ZnWO4", "film": "TiN", "fit": 1}, "method": "One abrupt interface between two stoichiometric slabs in vacuum, at 0 K, with the film strained to the substrate. Indices are on the axes of each space group's standard setting. Each crystal was relaxed beforehand in r²SCAN+rVV10 in VASP. The learned potential PET-MAD ranked its faces and endings, and with D3 chose the arrangement, and but for magnetic metals and some other magnets set the film's thinning and inner displacements and each slab's far face, which DFT holds as they are. r²SCAN+rVV10 in our DFT code (PAW, 480 eV, dipole correction) relaxed up to 6 Å on each side of the interface, and the same atoms of each slab alone, for up to three pairs of endings. The values are those of the pair with the highest work of separation less the cost of its two cuts, which is the potential's less what the bare slabs gain in DFT. Band edges are those of the unstrained bulk crystals in HSE06, plus any spin–orbit shift from r²SCAN in VASP, lined up by the atoms' potentials in each slab's middle, and followed to the interface along any field there.", "check_against_measurements": {"summary": "The barriers were compared with published measurements on 249 pairs, whatever face was measured and with a pair's two barriers related by its measured gap, and were 0.45 eV off for electrons and 0.53 for holes (root mean square), with the largest misses on wide gaps. Their differences between two substrates under one metal beat predicting none, though for electrons only narrowly without the gaps of over 5 eV, but those between two metals on one substrate didn't: they were 0.44 eV off against 0.38, though 70% of those measured at 0.2 eV or more had the right sign. The works were compared with those of 62 pairs, mostly from liquid drops on ceramics or glass and then raised by 28% (the median by which the solid metals' calculated surface energies exceed their liquids' measured surface tensions), and were 0.76 J/m² too high on average, most of all on nitrides, SiC and diamond, and their differences were worse than predicting none (1.04 against 0.54 J/m²). The dipole is unchecked. Where two metals' barriers were calculated to differ by 0.65 eV or more, the measured difference was typically a third of that, so a ranking of metals is the calculation's, and may not hold in real contacts. The 25 electron barriers that were calculated at 0.6 eV or less, with 1.5 eV or more for holes, were 0.5 eV too low on average. About a fifth of the library was added after this comparison: most of its magnets, ordered alloys and semimetals, every crystal of over 24 atoms, and those with Pr, Nd or a noble gas. Eleven electron barriers with those metals, seven of them Cr's, were then 0.77 eV off, or 0.43 without Cr on BN, which was 2.2 eV too low. Three more were stopped unfinished.", "properties": {"electron barrier": {"bar": "missed, with an error in a change of substrate of 0.63 eV, against a bar of 0.40 and 1.31 for predicting no change", "least_change_taken_as_resolved": "0.65 eV"}, "hole barrier": {"bar": "missed, with an error in a change of substrate of 0.80 eV, against a bar of 0.40 and 1.71 for predicting no change", "least_change_taken_as_resolved": "0.8 eV"}}, "failed": {"a barrier's change between two metals on one substrate": "an error of 0.44 eV, against a bar of 0.40 and 0.38 for predicting no change", "work of separation": "an error in a change of 1.04 J/m², against a bar of 0.45 and 0.54 for predicting no change"}}, "known_limit": "Against measurements of liquid metals on crystals with a gap, this method's works of separation did worse than predicting no change. They are those of ideal, clean faces, and can be many times the measured ones, above all on diamond, SiC and nitrides.", "warnings": ["Nothing tests how far the two crystals would react in time, or whether this interface could be grown. Other faces, endings or oxygen contents can give very different values."], "caution": "Some of these results are doubtful; see the notes after them.", "substrate": {"formula": "ZnWO4", "space_group": "P2/c", "lattice_lengths_A": [4.661, 5.689, 4.908], "face": "(010)", "cells_in_the_ending": 1, "outer_planes_before_relaxing": "O₂, Zn at 0.3 Å, W at 1.1 Å, O₂ at 1.6 Å", "on_the_relaxed_bare_face": "each element's outermost atom lies at a depth of 0.0 Å for O, 0.5 Å for Zn and 1.1 Å for W", "hse06_gap_eV": 4.35, "r2scan_rvv10_gap_without_spin_orbit_coupling_eV": 3.26, "spin_orbit_coupling_included": true, "bare_ionisation_energy_eV": 8.18, "bare_electron_affinity_eV": 3.83}, "film": {"formula": "TiN", "space_group": "Fm-3m", "lattice_lengths_A": [4.233, 4.233, 4.233], "face": "(100)", "cells_in_the_ending": 1, "outer_planes_before_relaxing": "TiN, TiN at 2.1 Å", "on_the_relaxed_bare_face": "each element's outermost atom lies at a depth of 0.0 Å for N and 0.2 Å for Ti", "note": "The lattice lengths are the unstrained crystal's, and the bare levels the strained film's.", "bare_work_function_eV": 2.9}, "fit": "5 cells of TiN(100) on 2 of ZnWO₄(010), with [031] along [101], in 45.8 Å² and 156 atoms; the film is strained by +3.8% and −1.5% in the plane and −0.2% along its normal", "values": {"electron_barrier_eV": 0.2, "hole_barrier_eV": 4.14, "work_of_separation_J_per_m2": 0.83, "shortest_distance_across_A": 2.19, "interface_dipole_eV": -1.14}, "standard_errors": {"electron_barrier_eV": 0.2, "hole_barrier_eV": 0.2, "interface_dipole_eV": 0.2}, "definitions": {"electron_barrier_eV": "The substrate's conduction edge less the Fermi level.", "hole_barrier_eV": "The Fermi level less the substrate's valence edge.", "work_of_separation_J_per_m2": "The energy to part the interface into two relaxed slabs, with the film still strained.", "shortest_distance_across_A": "The shortest distance between an atom of the substrate and one of the film.", "interface_dipole_eV": "How far joining raises the film's levels against the substrate's, from where a common vacuum level puts them.", "standard_errors": "Rough allowances for tied endings, a field in a slab, charge in r²SCAN's bands or a semimetal's gap on the k-mesh. They aren't statistical, and leave out the method's own error."}, "search": ["the learned potential PET-MAD, with D3's dispersion, relaxed 32 placings, and has a work of separation of 1.04 J/m² for this one", "ZnWO₄ ends, before relaxing and in one cell of its face, in O₂, Zn at 0.3 Å, W at 1.1 Å, O₂ at 1.6 Å", "TiN ends, before relaxing and in one cell of its face, in TiN, TiN at 2.1 Å"], "other_endings": [], "bonding": "shortest distance across 2.19 Å (Ti–O, the film's atom first); contacts within 1.17 times their covalent radii and 0.7 Å of both atoms' shortest: Ti–O 8.7 per nm² at 2.19–2.26 Å", "structure": {"cell_A": [[-4.62, 4.908, 0.0], [-4.702, -4.908, 0.0], [0.0, 0.0, 48.0]], "symbols": "O O Zn W O O O O W Zn O O O O Zn W O O O O W Zn O O O O Zn W O O O O W Zn O O O O Zn W O O O O W Zn O O O O Zn W O O O O W Zn O O O O Zn W O O O O W Zn O O O O Zn W O O O O W Zn O O O O Zn W O O O O W Zn O O Ti N Ti N Ti N Ti N Ti N Ti N Ti N Ti N Ti N Ti N Ti N Ti N Ti N Ti N Ti N Ti N Ti N Ti N Ti N Ti N Ti N Ti N Ti N Ti N Ti N Ti N Ti N Ti N Ti N Ti N", "substrate_atoms": 96, "positions_from_the_learned_potential_A": [[-8.13, -0.32, 6.99], [-5.88, -2.12, 6.99], [-4.66, 1.24, 7.52], [-7.01, -1.22, 8.03], [-3.35, 2.19, 8.56], [-1.3, 0.28, 8.56], [-6.0, -2.16, 9.74], [-8.01, -0.29, 9.73], [-2.32, 1.23, 10.21], [-4.67, -1.23, 10.95], [-1.13, 0.47, 11.3], [-3.51, 1.98, 11.3], [-8.19, -0.48, 12.68], [-5.81, -1.98, 12.68], [-4.65, 1.23, 13.0], [-7.0, -1.23, 13.79], [-3.33, 2.14, 14.23], [-1.31, 0.32, 14.23], [-6.0, -2.14, 15.43], [-8.01, -0.32, 15.43], [-2.32, 1.23, 15.87], [-4.67, -1.23, 16.66], [-1.13, 0.48, 16.98], [-3.51, 1.98, 16.98], [-8.19, -0.48, 18.37], [-5.81, -1.98, 18.37], [-4.65, 1.23, 18.69], [-7.0, -1.23, 19.48], [-3.33, 2.14, 19.92], [-1.31, 0.32, 19.92], [-6.0, -2.14, 21.12], [-8.01, -0.32, 21.12], [-2.32, 1.23, 21.56], [-4.67, -1.23, 22.35], [-1.13, 0.48, 22.67], [-3.51, 1.98, 22.67], [-8.2, -0.47, 24.06], [-5.79, -2.0, 24.06], [-4.66, 1.24, 24.2], [-6.98, -1.22, 25.13], [-3.39, 2.13, 25.55], [-1.3, 0.27, 25.78], [-6.08, -2.13, 26.74], [-7.94, -0.32, 26.72], [-2.69, 1.41, 27.24], [-4.53, -1.75, 27.86], [-1.36, 0.93, 28.42], [-3.73, 2.34, 28.34], [-3.47, -0.32, 6.99], [-5.84, 2.78, 6.99], [-4.7, -3.67, 7.52], [-2.35, -1.22, 8.03], [-3.39, -2.72, 8.56], [-5.96, 0.28, 8.56], [-5.96, 2.75, 9.74], [-3.35, -0.29, 9.73], [-6.98, 1.23, 10.21], [-4.63, 3.68, 10.95], [-5.79, 0.47, 11.3], [-3.56, -2.93, 11.3], [-3.53, -0.48, 12.68], [-5.77, 2.93, 12.68], [-4.69, -3.68, 13.0], [-2.34, -1.23, 13.79], [-3.37, -2.77, 14.23], [-5.97, 0.32, 14.23], [-5.95, 2.77, 15.43], [-3.35, -0.32, 15.43], [-6.98, 1.23, 15.87], [-4.63, 3.68, 16.66], [-5.79, 0.48, 16.98], [-3.55, -2.93, 16.98], [-3.53, -0.48, 18.37], [-5.77, 2.93, 18.37], [-4.69, -3.68, 18.69], [-2.34, -1.23, 19.48], [-3.37, -2.77, 19.92], [-5.97, 0.32, 19.92], [-5.95, 2.77, 21.12], [-3.35, -0.32, 21.12], [-6.98, 1.23, 21.56], [-4.63, 3.68, 22.35], [-5.79, 0.48, 22.67], [-3.55, -2.93, 22.67], [-3.52, -0.46, 24.15], [-5.79, 2.93, 24.15], [-4.7, -3.7, 24.38], [-2.36, -1.23, 25.24], [-3.37, -2.75, 25.73], [-5.91, 0.33, 25.56], [-5.95, 2.79, 26.97], [-3.39, -0.32, 26.98], [-6.69, 1.07, 27.23], [-4.89, 4.33, 27.66], [-5.63, 0.15, 28.35], [-3.4, -3.36, 28.4], [-4.26, -2.17, 40.85], [-6.13, -3.15, 41.01], [-6.13, -3.15, 38.86], [-4.26, -2.17, 38.88], [-4.26, -2.16, 36.78], [-6.13, -3.15, 36.75], [-6.13, -3.15, 34.64], [-4.26, -2.17, 34.68], [-4.3, -2.15, 32.56], [-6.14, -3.17, 32.54], [-6.13, -3.24, 30.5], [-4.3, -2.11, 30.41], [-3.3, 0.78, 40.85], [-5.18, -0.2, 41.01], [-5.18, -0.2, 38.86], [-3.3, 0.78, 38.88], [-3.3, 0.78, 36.78], [-5.18, -0.2, 36.75], [-5.18, -0.2, 34.65], [-3.3, 0.78, 34.69], [-3.32, 0.78, 32.58], [-5.19, -0.2, 32.54], [-5.22, -0.17, 30.49], [-3.31, 0.74, 30.51], [-6.09, 1.76, 40.85], [-7.96, 0.78, 41.01], [-7.97, 0.78, 38.86], [-6.09, 1.76, 38.88], [-6.09, 1.76, 36.78], [-7.96, 0.78, 36.75], [-7.97, 0.78, 34.64], [-6.09, 1.76, 34.69], [-6.08, 1.75, 32.58], [-7.96, 0.79, 32.54], [-7.97, 0.85, 30.5], [-6.09, 1.8, 30.5], [-0.52, -0.2, 40.85], [-2.39, -1.18, 41.01], [-2.39, -1.18, 38.86], [-0.51, -0.2, 38.88], [-0.52, -0.2, 36.78], [-2.39, -1.18, 36.75], [-2.39, -1.18, 34.65], [-0.51, -0.21, 34.68], [-0.48, -0.21, 32.57], [-2.39, -1.19, 32.57], [-2.39, -1.19, 30.61], [-0.48, -0.26, 30.46], [-7.05, -1.18, 40.85], [-4.22, 2.74, 41.01], [-4.22, 2.74, 38.86], [-7.05, -1.18, 38.88], [-7.05, -1.18, 36.78], [-4.22, 2.74, 36.75], [-4.22, 2.75, 34.65], [-7.05, -1.19, 34.68], [-7.05, -1.19, 32.55], [-4.21, 2.73, 32.54], [-4.18, 2.72, 30.49], [-7.05, -1.18, 30.46]], "relaxed_positions_A": [[-8.13, -0.32, 6.99], [-5.88, -2.12, 6.99], [-4.66, 1.24, 7.52], [-7.01, -1.22, 8.03], [-3.35, 2.19, 8.56], [-1.3, 0.28, 8.56], [-6.0, -2.16, 9.74], [-8.01, -0.29, 9.73], [-2.32, 1.23, 10.21], [-4.67, -1.23, 10.95], [-1.13, 0.47, 11.3], [-3.51, 1.98, 11.3], [-8.19, -0.48, 12.68], [-5.81, -1.98, 12.68], [-4.65, 1.23, 13.0], [-7.0, -1.23, 13.79], [-3.33, 2.14, 14.23], [-1.31, 0.32, 14.23], [-6.0, -2.14, 15.43], [-8.01, -0.32, 15.43], [-2.32, 1.23, 15.87], [-4.67, -1.23, 16.66], [-1.13, 0.48, 16.98], [-3.51, 1.98, 16.98], [-8.19, -0.48, 18.37], [-5.81, -1.98, 18.37], [-4.65, 1.23, 18.69], [-7.0, -1.23, 19.48], [-3.33, 2.14, 19.92], [-1.31, 0.32, 19.92], [-6.0, -2.14, 21.12], [-8.01, -0.32, 21.12], [-2.32, 1.23, 21.56], [-4.67, -1.23, 22.35], [-1.13, 0.48, 22.67], [-3.51, 1.98, 22.67], [-8.22, -0.46, 24.03], [-5.79, -2.0, 24.03], [-4.66, 1.23, 24.27], [-7.0, -1.22, 25.11], [-3.39, 2.16, 25.56], [-1.32, 0.28, 25.74], [-6.07, -2.13, 26.74], [-7.96, -0.31, 26.73], [-2.65, 1.4, 27.26], [-4.52, -1.69, 27.84], [-1.35, 0.86, 28.42], [-3.72, 2.33, 28.36], [-3.47, -0.32, 6.99], [-5.84, 2.78, 6.99], [-4.7, -3.67, 7.52], [-2.35, -1.22, 8.03], [-3.39, -2.72, 8.56], [-5.96, 0.28, 8.56], [-5.96, 2.75, 9.74], [-3.35, -0.29, 9.73], [-6.98, 1.23, 10.21], [-4.63, 3.68, 10.95], [-5.79, 0.47, 11.3], [-3.56, -2.93, 11.3], [-3.53, -0.48, 12.68], [-5.77, 2.93, 12.68], [-4.69, -3.68, 13.0], [-2.34, -1.23, 13.79], [-3.37, -2.77, 14.23], [-5.97, 0.32, 14.23], [-5.95, 2.77, 15.43], [-3.35, -0.32, 15.43], [-6.98, 1.23, 15.87], [-4.63, 3.68, 16.66], [-5.79, 0.48, 16.98], [-3.55, -2.93, 16.98], [-3.53, -0.48, 18.37], [-5.77, 2.93, 18.37], [-4.69, -3.68, 18.69], [-2.34, -1.23, 19.48], [-3.37, -2.77, 19.92], [-5.97, 0.32, 19.92], [-5.95, 2.77, 21.12], [-3.35, -0.32, 21.12], [-6.98, 1.23, 21.56], [-4.63, 3.68, 22.35], [-5.79, 0.48, 22.67], [-3.55, -2.93, 22.67], [-3.52, -0.46, 24.11], [-5.8, 2.92, 24.12], [-4.7, -3.69, 24.47], [-2.36, -1.22, 25.23], [-3.38, -2.73, 25.73], [-5.93, 0.31, 25.56], [-5.95, 2.77, 26.93], [-3.4, -0.3, 26.93], [-6.72, 1.07, 27.25], [-4.85, 4.21, 27.77], [-5.64, 0.16, 28.37], [-3.4, -3.29, 28.41], [-4.25, -2.17, 40.86], [-6.13, -3.15, 41.03], [-6.13, -3.15, 38.87], [-4.25, -2.17, 38.89], [-4.26, -2.17, 36.79], [-6.13, -3.15, 36.77], [-6.12, -3.15, 34.65], [-4.26, -2.17, 34.69], [-4.29, -2.14, 32.58], [-6.13, -3.17, 32.55], [-6.1, -3.24, 30.53], [-4.29, -2.13, 30.46], [-3.3, 0.77, 40.86], [-5.17, -0.21, 41.03], [-5.17, -0.21, 38.87], [-3.3, 0.77, 38.89], [-3.3, 0.77, 36.79], [-5.17, -0.21, 36.77], [-5.18, -0.2, 34.66], [-3.3, 0.77, 34.7], [-3.31, 0.79, 32.6], [-5.18, -0.21, 32.55], [-5.22, -0.18, 30.49], [-3.3, 0.73, 30.53], [-6.09, 1.75, 40.86], [-7.96, 0.77, 41.03], [-7.96, 0.77, 38.87], [-6.09, 1.75, 38.89], [-6.09, 1.76, 36.79], [-7.96, 0.77, 36.77], [-7.96, 0.77, 34.65], [-6.09, 1.76, 34.7], [-6.07, 1.74, 32.6], [-7.96, 0.79, 32.55], [-7.98, 0.84, 30.53], [-6.08, 1.79, 30.53], [-0.51, -0.21, 40.86], [-2.38, -1.19, 41.03], [-2.38, -1.19, 38.87], [-0.51, -0.21, 38.89], [-0.51, -0.21, 36.79], [-2.38, -1.19, 36.77], [-2.38, -1.19, 34.66], [-0.51, -0.21, 34.7], [-0.47, -0.24, 32.59], [-2.38, -1.19, 32.57], [-2.38, -1.19, 30.62], [-0.47, -0.26, 30.48], [-7.04, -1.19, 40.86], [-4.21, 2.74, 41.03], [-4.21, 2.74, 38.87], [-7.04, -1.19, 38.89], [-7.04, -1.19, 36.79], [-4.21, 2.74, 36.77], [-4.2, 2.73, 34.67], [-7.04, -1.19, 34.69], [-7.04, -1.19, 32.57], [-4.21, 2.73, 32.55], [-4.16, 2.71, 30.49], [-7.04, -1.19, 30.5]], "largest_force_eV_per_A": 0.045}, "notes_on_the_results": {"warnings": ["The Fermi level has reached r²SCAN's own conduction band, whose carriers hold it back, so the barriers are less sure. The edges are read just behind the relaxed atoms."]}, "run_times": ["structure search with the learned potential PET-MAD and D3 (156 atoms): 357 s on 16 vCPUs (AMD EPYC).", "r²SCAN+rVV10 potentials and edges of a bulk crystal in our DFT code (12 atoms): 11 s on 16 vCPUs (Intel Xeon).", "HSE06 band edges of a bulk crystal in our DFT code (12 atoms): 9 s on 16 vCPUs (AMD EPYC).", "r²SCAN+rVV10 relaxation of a slab in our DFT code, 3 runs (60 to 156 atoms): 108 to 539 s each on 16 vCPUs (AMD EPYC, Intel Xeon).", "r²SCAN+rVV10 single point of a slab in our DFT code (156 atoms): 293 s on 60 vCPUs (Intel Xeon).", "r²SCAN+rVV10 single point of a slab in our DFT code, 2 runs (60 to 96 atoms): 53 to 149 s each on 16 vCPUs (AMD EPYC, Intel Xeon)."]}